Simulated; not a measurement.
{"material": "Fddd BaAu₂P₄(001) on P4₂/mnm TiO₂(110)", "family": "junctions of semiconductors and insulators", "design": {"substrate": "TiO2", "film": "BaAu2P4", "fit": 1}, "method": "One abrupt interface between two stoichiometric slabs in vacuum, at 0 K, with the film strained to the substrate. Indices are on the axes of each space group's standard setting. Each crystal was relaxed beforehand in r²SCAN+rVV10 in VASP. The learned potential PET-MAD ranked its faces and endings, and with D3 chose the arrangement, and but for magnetic metals and some other magnets set the film's thinning and inner displacements and each slab's far face, which DFT holds as they are. r²SCAN+rVV10 in our DFT code (PAW, 480 eV, dipole correction) relaxed up to 6 Å on each side of the interface, and the same atoms of each slab alone, for up to three pairs of endings. The values are those of the pair with the highest work of separation less the cost of its two cuts, which is the potential's less what the bare slabs gain in DFT. A further search with PET-MAD and D3 then tried BaAu₂P₄(001) with another cut, which needs a doubled cell. Its best pair of endings was relaxed in the same way, with its next if that was within 0.5 J/m², unless the potential put them over 1.5 J/m² behind the first search's best. They're ranked against single points of the first search's leading pair on that build, whose relaxed bare substrate they use where they share it. In that ranking the cuts' costs are from the bare slabs' DFT energies, with the potential's allowance for one face of a slab having relaxed more than the other. Any lead of under 0.4 J/m² then counts as a tie. Band edges are those of the unstrained bulk crystals in HSE06, plus any spin–orbit shift, lined up by the atoms' potentials in each slab's middle, and followed to the interface along any field there. The spin–orbit shifts of BaAu₂P₄ are from r²SCAN in VASP.", "check_against_measurements": {"summary": "The valence offsets were compared with published measurements on 103 pairs, whatever face was measured, and the conduction offsets on 40, many of them derived from measured gaps. They were 0.91 and 0.93 eV off (root mean square). Half of the valence offsets were within 0.38 eV, but 19 missed by over 1 eV, and the worst by 3.9 eV. Sorted afterwards, those with a face that is said to be made neutral by a partly filled plane, or with a warning of a field, did no better than predicting no change, and those with a gap of over 6 eV were about 1.2 eV off. The work and the dipole are unchecked. About a fifth of the library was added after this comparison: most of its magnets, ordered alloys and semimetals, every crystal of over 24 atoms, and those with Pr, Nd or a noble gas.", "properties": {"valence offset": {"bar": "missed, with a mean error in a change of 0.92 eV, against a bar of 0.35 and 1.76 for predicting no change", "least_change_taken_as_resolved": "0.95 eV"}, "conduction offset": {"bar": "missed, with a mean error in a change of 0.70 eV, against a bar of 0.35 and 1.42 for predicting no change", "least_change_taken_as_resolved": "0.95 eV"}}}, "known_limit": "Our DFT code often warns that a k-mesh, which is shifted off Γ, lacks the crystal's symmetry. For 107 bulk crystals with that warning, the HSE06 gaps were within 0.1 eV of VASP's. Its effect on the slabs is untested.", "warnings": ["Nothing tests how far the two crystals would react in time, or whether this interface could be grown. Other faces, endings or oxygen contents can give very different values."], "caution": "Some of these results are doubtful; see the notes after them.", "substrate": {"formula": "TiO2", "space_group": "P4_2/mnm", "lattice_lengths_A": [4.587, 4.587, 2.957], "face": "(110)", "cells_in_the_ending": 1, "outer_planes_before_relaxing": "O, Ti₂O₂ at 1.3 Å, O at 2.5 Å", "on_the_relaxed_bare_face": "each element's outermost atom lies at a depth of 0.0 Å for O and 1.1 Å for Ti", "hse06_gap_eV": 3.37, "r2scan_rvv10_gap_without_spin_orbit_coupling_eV": 2.2, "spin_orbit_coupling_included": false, "bare_ionisation_energy_eV": 8.03, "bare_electron_affinity_eV": 4.65}, "film": {"formula": "BaAu2P4", "space_group": "Fddd", "lattice_lengths_A": [6.518, 8.895, 21.862], "face": "(001)", "cells_in_the_ending": 2, "outer_planes_before_relaxing": "Ba, Au₂P₄ at 1.8 Å", "on_the_relaxed_bare_face": "each element's outermost atom lies at a depth of 0.0 Å for Ba, 1.0 Å for P and 1.2 Å for Au", "note": "The lattice lengths are the unstrained crystal's, and the bare levels the strained film's.", "hse06_gap_eV": 0.75, "r2scan_rvv10_gap_without_spin_orbit_coupling_eV": 0.48, "spin_orbit_coupling_included": true, "bare_ionisation_energy_eV": 2.73, "bare_electron_affinity_eV": 1.97}, "fit": "2 cells of BaAu₂P₄(001) on 3 of TiO₂(110), with [100] along [1-10], in 57.6 Å² and 178 atoms; the film is strained by −0.2% and −0.5% in the plane and +0.5% along its normal", "values": {"valence_offset_eV": 2.76, "conduction_offset_eV": 0.14, "work_of_separation_J_per_m2": 0.68, "shortest_distance_across_A": 2.61, "interface_dipole_eV": -2.54, "alignment": "between types I and II, as the two conduction edges are nearly level"}, "standard_errors": {"valence_offset_eV": 0.2, "conduction_offset_eV": 0.2, "interface_dipole_eV": 0.2}, "definitions": {"valence_offset_eV": "The film's valence edge less the substrate's.", "conduction_offset_eV": "The film's conduction edge less the substrate's.", "work_of_separation_J_per_m2": "The energy to part the interface into two relaxed slabs, with the film still strained.", "shortest_distance_across_A": "The shortest distance between an atom of the substrate and one of the film.", "interface_dipole_eV": "How far joining raises the film's levels against the substrate's, from where a common vacuum level puts them.", "standard_errors": "Rough allowances for tied endings, a field in a slab, charge in r²SCAN's bands or a semimetal's gap on the k-mesh. They aren't statistical, and leave out the method's own error."}, "search": ["the learned potential PET-MAD, with D3's dispersion, relaxed 32 placings in its first search and 32 more in its further one, and has a work of separation of 0.91 J/m² for the reported placing", "TiO₂ ends, before relaxing and in one cell of its face, in O, Ti₂O₂ at 1.3 Å, O at 2.5 Å", "BaAu₂P₄(001) is made neutral by a partly filled outer plane, and ends, before relaxing and in 2 cells of its face, in Ba, Au₂P₄ at 1.8 Å"], "other_endings": null, "bonding": "shortest distance across 2.61 Å (Ba–O, the film's atom first); contacts within 1.17 times their covalent radii and 0.7 Å of both atoms' shortest: Ba–O 5.2 per nm² at 2.61–2.99 Å", "structure": {"cell_A": [[0.0, 6.488, 0.0], [-8.872, 0.0, 0.0], [0.0, 0.0, 60.48]], "symbols": "O Ti Ti O O O O Ti Ti O O O O Ti Ti O O O O Ti Ti O O O O Ti Ti O O O O Ti Ti O O O O Ti Ti O O O O Ti Ti O O O O Ti Ti O O O O Ti Ti O O O O Ti Ti O O O O Ti Ti O O O O Ti Ti O O O O Ti Ti O O O O Ti Ti O O O O Ti Ti O O O O Ti Ti O O O O Ti Ti O O O Ba P P P P Au Au Au Au P P P P Ba Ba P P P P Au Au Au Au P P P P Ba Ba P P P P Au Au Au Au P P P P Ba Ba P P P P Au Au Au Au P P P P Ba Ba P P P P Au Au Au Au P P P P Ba", "substrate_atoms": 108, "positions_from_the_learned_potential_A": [[-5.9, 6.48, 6.78], [-5.91, 3.24, 8.24], [-4.42, 0.0, 7.84], [-4.43, 2.03, 7.91], [-4.43, 4.46, 7.91], [-5.91, 0.0, 9.32], [-5.91, 3.24, 10.03], [-5.9, 6.49, 11.17], [-4.44, 3.24, 11.39], [-4.44, 5.19, 11.28], [-4.44, 1.3, 11.28], [-5.91, 3.24, 12.57], [-5.91, 0.0, 13.27], [-5.91, 3.24, 14.54], [-4.44, 0.0, 14.54], [-4.44, 1.97, 14.54], [-4.44, 4.51, 14.54], [-5.91, 0.0, 15.81], [-5.91, 3.24, 16.52], [-5.91, 0.0, 17.79], [-4.44, 3.24, 17.79], [-4.44, 5.22, 17.79], [-4.44, 1.27, 17.79], [-5.91, 3.24, 19.06], [-5.91, 0.0, 19.76], [-5.92, 3.32, 21.04], [-4.44, 0.1, 20.91], [-4.44, 1.96, 21.01], [-4.44, 4.54, 21.06], [-5.91, 0.03, 22.29], [-5.91, 3.18, 22.99], [-5.93, 6.48, 24.07], [-4.43, 3.3, 24.21], [-4.43, 5.24, 24.36], [-4.44, 1.16, 24.58], [-5.87, 3.23, 25.53], [-2.95, 6.48, 6.78], [-2.95, 3.24, 8.24], [-1.46, 0.0, 7.84], [-1.47, 2.03, 7.91], [-1.47, 4.46, 7.91], [-2.96, 0.0, 9.32], [-2.96, 3.24, 10.03], [-2.95, 6.49, 11.17], [-1.48, 3.24, 11.39], [-1.48, 5.19, 11.28], [-1.48, 1.3, 11.28], [-2.96, 3.24, 12.57], [-2.96, 0.0, 13.27], [-2.96, 3.24, 14.54], [-1.48, 0.0, 14.54], [-1.48, 1.97, 14.54], [-1.48, 4.51, 14.54], [-2.96, 0.0, 15.81], [-2.96, 3.24, 16.52], [-2.96, 0.0, 17.79], [-1.48, 3.24, 17.79], [-1.48, 5.22, 17.79], [-1.48, 1.27, 17.79], [-2.96, 3.24, 19.06], [-2.96, 0.0, 19.76], [-2.95, 3.32, 21.03], [-1.48, 0.08, 20.91], [-1.48, 1.96, 21.03], [-1.48, 4.55, 21.06], [-2.96, 0.03, 22.3], [-2.96, 3.19, 22.99], [-2.94, 6.48, 24.07], [-1.48, 3.21, 24.5], [-1.49, 5.24, 24.42], [-1.48, 1.19, 24.47], [-3.0, 3.21, 25.52], [-8.86, 6.48, 6.78], [-8.87, 3.24, 8.24], [-7.38, 0.0, 7.84], [-7.39, 2.03, 7.91], [-7.39, 4.46, 7.91], [-8.87, 0.0, 9.32], [-8.87, 3.24, 10.03], [-8.86, 6.49, 11.17], [-7.39, 3.24, 11.39], [-7.39, 5.19, 11.28], [-7.39, 1.3, 11.28], [0.0, 3.24, 12.57], [0.0, 0.0, 13.27], [0.0, 3.24, 14.54], [-7.39, 0.0, 14.54], [-7.39, 1.97, 14.54], [-7.39, 4.51, 14.54], [0.0, 0.0, 15.81], [0.0, 3.24, 16.52], [0.0, 0.0, 17.79], [-7.39, 3.24, 17.79], [-7.39, 5.22, 17.79], [-7.39, 1.27, 17.79], [0.0, 3.24, 19.06], [0.0, 0.0, 19.76], [-0.0, 3.28, 21.15], [-7.4, 0.08, 20.92], [-7.4, 1.96, 21.03], [-7.39, 4.54, 21.06], [-8.87, 0.01, 22.31], [-0.0, 3.22, 23.02], [-8.87, 6.45, 24.09], [-7.38, 3.21, 24.49], [-7.38, 5.24, 24.41], [-7.4, 1.19, 24.46], [-8.87, 3.24, 25.57], [-2.25, 0.43, 53.7], [-1.24, 3.25, 52.6], [-3.26, 4.1, 52.59], [-5.65, 0.11, 52.7], [-7.72, 0.74, 52.7], [-8.75, 5.14, 52.47], [-4.62, 2.2, 52.47], [-6.68, 3.67, 50.92], [-2.25, 0.43, 50.54], [-1.01, 2.43, 50.55], [-3.48, 4.92, 50.55], [-5.52, 5.71, 50.68], [-7.84, 1.64, 50.68], [-8.79, 5.27, 48.9], [-4.55, 2.09, 48.89], [-3.44, 5.71, 47.19], [-1.05, 1.66, 47.19], [-7.88, 2.46, 47.19], [-5.48, 4.9, 47.19], [-6.68, 0.44, 47.01], [-2.24, 3.68, 47.01], [-0.02, 5.3, 45.32], [-4.46, 2.06, 45.32], [-3.26, 0.04, 45.14], [-1.22, 0.84, 45.14], [-7.7, 3.28, 45.14], [-5.66, 4.08, 45.14], [-6.68, 0.44, 43.42], [-2.24, 3.68, 43.42], [-1.22, 0.04, 41.7], [-3.26, 0.84, 41.69], [-5.66, 3.28, 41.7], [-7.7, 4.08, 41.69], [-0.02, 2.06, 41.52], [-4.46, 5.3, 41.52], [-6.68, 0.44, 39.82], [-2.24, 3.68, 39.82], [-1.05, 5.71, 39.64], [-3.44, 1.66, 39.65], [-5.48, 2.46, 39.64], [-7.88, 4.9, 39.65], [-0.02, 2.06, 37.92], [-4.46, 5.3, 37.92], [-3.44, 2.46, 36.2], [-1.05, 4.9, 36.2], [-7.88, 5.71, 36.2], [-5.48, 1.66, 36.2], [-6.68, 3.68, 36.02], [-2.24, 0.44, 36.02], [-0.02, 2.06, 34.33], [-4.46, 5.3, 34.33], [-3.26, 3.28, 34.15], [-1.22, 4.08, 34.15], [-7.7, 0.04, 34.15], [-5.66, 0.84, 34.15], [-6.75, 3.71, 32.38], [-2.18, 0.42, 32.4], [-1.23, 3.27, 30.74], [-3.27, 4.07, 30.82], [-5.7, 0.05, 30.76], [-7.74, 0.86, 30.67], [-0.05, 5.31, 30.46], [-4.48, 2.05, 30.73], [-6.85, 3.82, 28.82], [-2.14, 0.29, 28.91], [-1.11, 2.38, 28.73], [-3.47, 4.87, 28.77], [-5.48, 5.7, 28.73], [-7.91, 1.75, 28.67], [-4.45, 2.09, 27.34]], "relaxed_positions_A": [[-5.9, 6.48, 6.78], [-5.91, 3.24, 8.24], [-4.42, 0.0, 7.84], [-4.43, 2.03, 7.91], [-4.43, 4.46, 7.91], [-5.91, 0.0, 9.32], [-5.91, 3.24, 10.03], [-5.9, 6.49, 11.17], [-4.44, 3.24, 11.39], [-4.44, 5.19, 11.28], [-4.44, 1.3, 11.28], [-5.91, 3.24, 12.57], [-5.91, 0.0, 13.27], [-5.91, 3.24, 14.54], [-4.44, 0.0, 14.54], [-4.44, 1.97, 14.54], [-4.44, 4.51, 14.54], [-5.91, 0.0, 15.81], [-5.91, 3.24, 16.52], [-5.91, 0.0, 17.79], [-4.44, 3.24, 17.79], [-4.44, 5.22, 17.79], [-4.44, 1.27, 17.79], [-5.91, 3.24, 19.06], [-5.91, 0.0, 19.76], [-5.92, 3.23, 21.07], [-4.44, -0.01, 20.95], [-4.44, 1.96, 21.02], [-4.44, 4.54, 21.05], [-5.91, 0.03, 22.33], [-5.91, 3.2, 22.99], [-5.93, 6.48, 24.12], [-4.43, 3.3, 24.26], [-4.43, 5.24, 24.38], [-4.44, 1.18, 24.58], [-5.87, 3.23, 25.53], [-2.95, 6.48, 6.78], [-2.95, 3.24, 8.24], [-1.46, 0.0, 7.84], [-1.47, 2.03, 7.91], [-1.47, 4.46, 7.91], [-2.96, 0.0, 9.32], [-2.96, 3.24, 10.03], [-2.95, 6.49, 11.17], [-1.48, 3.24, 11.39], [-1.48, 5.19, 11.28], [-1.48, 1.3, 11.28], [-2.96, 3.24, 12.57], [-2.96, 0.0, 13.27], [-2.96, 3.24, 14.54], [-1.48, 0.0, 14.54], [-1.48, 1.97, 14.54], [-1.48, 4.51, 14.54], [-2.96, 0.0, 15.81], [-2.96, 3.24, 16.52], [-2.96, 0.0, 17.79], [-1.48, 3.24, 17.79], [-1.48, 5.22, 17.79], [-1.48, 1.27, 17.79], [-2.96, 3.24, 19.06], [-2.96, 0.0, 19.76], [-2.95, 3.23, 21.07], [-1.48, -0.0, 20.95], [-1.47, 1.96, 21.04], [-1.48, 4.53, 21.06], [-2.96, 0.03, 22.32], [-2.96, 3.2, 22.99], [-2.94, 6.49, 24.11], [-1.48, 3.23, 24.5], [-1.49, 5.25, 24.44], [-1.47, 1.2, 24.48], [-3.0, 3.21, 25.52], [-8.86, 6.48, 6.78], [-8.87, 3.24, 8.24], [-7.38, 0.0, 7.84], [-7.39, 2.03, 7.91], [-7.39, 4.46, 7.91], [-8.87, 0.0, 9.32], [-8.87, 3.24, 10.03], [-8.86, 6.49, 11.17], [-7.39, 3.24, 11.39], [-7.39, 5.19, 11.28], [-7.39, 1.3, 11.28], [0.0, 3.24, 12.57], [0.0, 0.0, 13.27], [0.0, 3.24, 14.54], [-7.39, 0.0, 14.54], [-7.39, 1.97, 14.54], [-7.39, 4.51, 14.54], [0.0, 0.0, 15.81], [0.0, 3.24, 16.52], [0.0, 0.0, 17.79], [-7.39, 3.24, 17.79], [-7.39, 5.22, 17.79], [-7.39, 1.27, 17.79], [0.0, 3.24, 19.06], [0.0, 0.0, 19.76], [0.0, 3.24, 21.16], [-7.4, -0.01, 20.96], [-7.4, 1.96, 21.04], [-7.39, 4.53, 21.06], [-8.87, 0.0, 22.34], [-0.0, 3.23, 23.03], [-8.87, 6.46, 24.13], [-7.4, 3.22, 24.49], [-7.38, 5.25, 24.44], [-7.39, 1.2, 24.47], [-8.87, 3.24, 25.57], [-2.26, 0.43, 53.76], [-1.26, 3.26, 52.65], [-3.27, 4.1, 52.65], [-5.66, 0.12, 52.76], [-7.74, 0.75, 52.75], [-8.77, 5.15, 52.53], [-4.63, 2.21, 52.53], [-6.69, 3.68, 50.98], [-2.26, 0.44, 50.59], [-1.02, 2.44, 50.61], [-3.49, 4.93, 50.61], [-5.54, 5.72, 50.74], [-7.85, 1.65, 50.73], [-8.81, 5.27, 48.95], [-4.57, 2.1, 48.95], [-3.45, 5.71, 47.25], [-1.06, 1.67, 47.25], [-7.89, 2.47, 47.25], [-5.49, 4.91, 47.25], [-6.69, 0.45, 47.07], [-2.26, 3.69, 47.07], [-0.04, 5.31, 45.37], [-4.47, 2.07, 45.37], [-3.27, 0.04, 45.2], [-1.23, 0.85, 45.2], [-7.71, 3.29, 45.2], [-5.67, 4.09, 45.2], [-6.69, 0.45, 43.47], [-2.25, 3.69, 43.47], [-1.23, 0.04, 41.75], [-3.27, 0.85, 41.75], [-5.67, 3.29, 41.75], [-7.71, 4.09, 41.75], [-0.04, 2.07, 41.57], [-4.47, 5.31, 41.57], [-6.69, 0.45, 39.88], [-2.25, 3.69, 39.88], [-1.06, 5.71, 39.7], [-3.45, 1.67, 39.7], [-5.49, 2.47, 39.7], [-7.89, 4.91, 39.7], [-0.04, 2.07, 37.98], [-4.47, 5.31, 37.98], [-3.45, 2.47, 36.26], [-1.06, 4.91, 36.26], [-7.89, 5.71, 36.26], [-5.49, 1.67, 36.26], [-6.69, 3.69, 36.08], [-2.26, 0.45, 36.08], [-0.04, 2.07, 34.39], [-4.47, 5.31, 34.39], [-3.27, 3.29, 34.21], [-1.23, 4.09, 34.21], [-7.71, 0.04, 34.21], [-5.67, 0.85, 34.21], [-6.78, 3.72, 32.41], [-2.19, 0.43, 32.44], [-1.25, 3.26, 30.77], [-3.27, 4.1, 30.84], [-5.72, 0.06, 30.78], [-7.75, 0.88, 30.71], [-0.06, 5.31, 30.51], [-4.49, 2.07, 30.73], [-6.85, 3.8, 28.89], [-2.14, 0.33, 28.92], [-1.1, 2.45, 28.72], [-3.48, 4.9, 28.78], [-5.49, 5.72, 28.74], [-7.93, 1.71, 28.67], [-4.46, 2.12, 27.42]], "largest_force_eV_per_A": 0.024}, "notes_on_the_results": {"warnings": ["The slab of TiO₂ carries a field, by which its levels are put 0.21 eV lower at the interface than in its middle. The values are less sure for that.", "BaAu₂P₄'s bare levels, and so the dipole, are those of its partly filled plane, and may be far from a real surface's. So may the line-up, where the crystals hardly bond.", "In r²SCAN's narrower gaps the two crystals' bands overlap, so charge that passes between them may make the offsets too small.", "The comparison with measurements was made on an earlier build than this pair's runs, and wasn't repeated on theirs."], "why_null": "Values of other_endings that aren't known to be sound are left out."}, "run_times": ["structure search with the learned potential PET-MAD and D3 (178 atoms): 495 s on 16 vCPUs (AMD EPYC).", "r²SCAN+rVV10 potentials and edges of a bulk crystal in our DFT code, 2 runs (6 to 14 atoms): 4 to 11 s each on 16 vCPUs (AMD EPYC).", "HSE06 band edges of a bulk crystal in our DFT code, 2 runs (6 to 14 atoms): 6 to 13 s each on 16 vCPUs (AMD EPYC).", "r²SCAN+rVV10 relaxation of a slab in our DFT code, 3 runs (70 to 178 atoms): 109 to 841 s each on 16 vCPUs (Intel Xeon).", "r²SCAN+rVV10 single point of a slab in our DFT code, 3 runs (70 to 178 atoms): 108 to 448 s each on 16 vCPUs (Intel Xeon).", "structure search with the learned potential PET-MAD and D3 (178 atoms): 402 s on 16 vCPUs (AMD EPYC).", "r²SCAN+rVV10 single point of a slab in our DFT code, 2 runs (178 atoms): 278 to 281 s each on 32 vCPUs (Intel Xeon).", "r²SCAN+rVV10 single point of a slab in our DFT code, 3 runs (70 to 108 atoms): 45 to 83 s each on 16 vCPUs (AMD EPYC, Intel Xeon).", "potentials and band edges of a bulk crystal in our DFT code, in r²SCAN+rVV10, 2 runs (6 to 14 atoms): 4 to 10 s each on 16 vCPUs (AMD EPYC, Intel Xeon).", "r²SCAN+rVV10 relaxation of a slab in our DFT code (178 atoms): 321 s on 32 vCPUs (AMD EPYC).", "r²SCAN+rVV10 relaxation of a slab in our DFT code (70 atoms): 244 s on 16 vCPUs (Intel Xeon).", "energies of bare slabs, with their faces cut and relaxed, in the learned potential PET-MAD with D3 (70 atoms): 33 s on 4 vCPUs (Intel Xeon).", "HSE06 band edges of TiO₂, at listed points and over the zone, in our DFT code (6 atoms): 10 s on 16 vCPUs (AMD EPYC).", "HSE06 band edges of BaAu₂P₄, at listed points and over the zone, in our DFT code (14 atoms): 24 s on 16 vCPUs (Intel Xeon)."]}